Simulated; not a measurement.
{"series": "Paramagnetic Nb on a site of a group-IV crystal, at the charge 0, with S = 1/2", "what_changes": "the host or the site, and with them perhaps the atom that holds the spin", "about": "These values are gathered from the members' own records, and the series may have further members that aren't given here. A pair of members is compared in the methods that have both. The methods disagree on it if two put it in opposite orders, each by more than any stated margin, and it's otherwise too close to tell if one is within that margin. Signs are counted likewise. A percentage is null where the mean size is within the margin. Agreement between methods doesn't show that they're right.", "quantities": [{"quantity": "the isotropic hyperfine coupling of ⁹³Nb, in MHz", "methods_and_checks": ["These are calculated by DFT in VASP, in HSE06, a dielectric-dependent PBE0, r²SCAN and PBEsol, all at HSE06's static structure, with no spin–orbit coupling. Even in the hybrids, a small isotropic part can be off by tens of per cent or more for that reason, as each record's tests on radicals show. Each cell has one k-point. For the same spin density a coupling goes as 1/S. Against measured couplings, HSE06's median error in size was 7% for nuclei other than transition-metal guests' own, which passed our check, and 39% for those, which missed it: d³ and d⁵ ions were too small, and the d⁷ and d⁸ ions of Co, Ni and Cu too large."], "members": [{"member": "Nb_C(0) in diamond", "note": "the PAW file's error in its metal's a is large", "HSE06": -102.0, "DD-PBE0": -94.9, "r²SCAN": -155.0, "PBEsol": -43.8}, {"member": "Nb_Ge(0) in germanium", "note": "the PAW file's error in its metal's a is large", "HSE06": -45.1, "DD-PBE0": -6.7, "r²SCAN": -6.53, "PBEsol": 24.7}, {"member": "Nb_Si(0) in 4H-SiC", "note": "on the quasi-cubic site of Si; its own record has a further note; the PAW file's error in its metal's a is large", "HSE06": -136.0, "DD-PBE0": -114.0, "r²SCAN": -163.0, "PBEsol": -61.8}, {"member": "Nb_Si(0) in SiGe, ordered as zinc blende (the real alloy is random)", "note": "the PAW file's error in its metal's a is large", "HSE06": -47.4, "DD-PBE0": -12.9, "r²SCAN": -12.5, "PBEsol": 19.5}, {"member": "Nb_Si(0) in silicon", "note": "the PAW file's error in its metal's a is large", "HSE06": -31.7, "DD-PBE0": -6.21, "r²SCAN": -0.58, "PBEsol": 21.5}], "agreement": {"margin": 1.0, "all methods": {"on_each_member's_sign": {"agree": 2, "disagree": 3}, "on_each_pair's_order": {"agree": 9, "disagree": 1}}, "DD-PBE0 against HSE06": {"on_each_member's_sign": {"agree": 5, "disagree": 0}, "on_each_pair's_order": {"agree": 9, "disagree": 0, "too_close_to_tell": 1}, "mean_difference": 25.5, "mean_absolute_difference_as_percent_of_the_mean_size": 35.2, "mean_absolute_difference_in_changes_between_members_as_percent_of_their_mean_size": 28.3}, "r²SCAN against HSE06": {"on_each_member's_sign": {"agree": 4, "disagree": 0, "too_close_to_tell": 1}, "on_each_pair's_order": {"agree": 10, "disagree": 0}, "mean_difference": 4.92, "mean_absolute_difference_as_percent_of_the_mean_size": 51.0, "mean_absolute_difference_in_changes_between_members_as_percent_of_their_mean_size": 92.3}, "PBEsol against HSE06": {"on_each_member's_sign": {"agree": 2, "disagree": 3}, "on_each_pair's_order": {"agree": 9, "disagree": 1}, "mean_difference": 64.5, "mean_absolute_difference_as_percent_of_the_mean_size": 89.0, "mean_absolute_difference_in_changes_between_members_as_percent_of_their_mean_size": 20.2}}}, {"quantity": "the net spin in the space that is nearer to the guest than to any other atom, in electrons", "methods_and_checks": ["These are calculated by DFT in VASP, in HSE06, a dielectric-dependent PBE0, r²SCAN and PBEsol, all at HSE06's static structure, with no spin–orbit coupling. Even in the hybrids, a small isotropic part can be off by tens of per cent or more for that reason, as each record's tests on radicals show. Each cell has one k-point. For the same spin density a coupling goes as 1/S. Against measured couplings, HSE06's median error in size was 7% for nuclei other than transition-metal guests' own, which passed our check, and 39% for those, which missed it: d³ and d⁵ ions were too small, and the d⁷ and d⁸ ions of Co, Ni and Cu too large."], "members": [{"member": "Nb_C(0) in diamond", "note": "the PAW file's error in its metal's a is large", "HSE06": 0.674, "DD-PBE0": 0.663, "r²SCAN": 0.652, "PBEsol": 0.619}, {"member": "Nb_Ge(0) in germanium", "note": "the PAW file's error in its metal's a is large", "HSE06": 0.91, "DD-PBE0": 0.85, "r²SCAN": 0.873, "PBEsol": 0.932}, {"member": "Nb_Si(0) in 4H-SiC", "note": "on the quasi-cubic site of Si; its own record has a further note; the PAW file's error in its metal's a is large", "HSE06": 0.712, "DD-PBE0": 0.685, "r²SCAN": 0.685, "PBEsol": 0.607}, {"member": "Nb_Si(0) in SiGe, ordered as zinc blende (the real alloy is random)", "note": "the PAW file's error in its metal's a is large", "HSE06": 0.905, "DD-PBE0": 0.836, "r²SCAN": 0.855, "PBEsol": 0.775}, {"member": "Nb_Si(0) in silicon", "note": "the PAW file's error in its metal's a is large", "HSE06": 0.828, "DD-PBE0": 0.752, "r²SCAN": 0.757, "PBEsol": 0.667}], "agreement": {"margin": 0.02, "all methods": {"on_each_member's_sign": {"agree": 5, "disagree": 0}, "on_each_pair's_order": {"agree": 8, "disagree": 0, "too_close_to_tell": 2}}, "DD-PBE0 against HSE06": {"on_each_member's_sign": {"agree": 5, "disagree": 0}, "on_each_pair's_order": {"agree": 9, "disagree": 0, "too_close_to_tell": 1}, "mean_difference": -0.0486, "mean_absolute_difference_as_percent_of_the_mean_size": 6.0, "mean_absolute_difference_in_changes_between_members_as_percent_of_their_mean_size": 25.9}, "r²SCAN against HSE06": {"on_each_member's_sign": {"agree": 5, "disagree": 0}, "on_each_pair's_order": {"agree": 9, "disagree": 0, "too_close_to_tell": 1}, "mean_difference": -0.0414, "mean_absolute_difference_as_percent_of_the_mean_size": 5.1, "mean_absolute_difference_in_changes_between_members_as_percent_of_their_mean_size": 18.2}, "PBEsol against HSE06": {"on_each_member's_sign": {"agree": 5, "disagree": 0}, "on_each_pair's_order": {"agree": 8, "disagree": 0, "too_close_to_tell": 2}, "mean_difference": -0.0858, "mean_absolute_difference_as_percent_of_the_mean_size": 11.7, "mean_absolute_difference_in_changes_between_members_as_percent_of_their_mean_size": 66.3}}}]}